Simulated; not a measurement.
{"property": "local vibrational modes of a defect", "host": "cubic BN", "formula": "BN", "defect": "Mg on a site of B paired with Si on a site of B", "symbol": "Mg_B–Si_B", "charge": "0", "space_group_of_the_host": "F-43m", "series": ["Local modes of Si on a site of B paired with another defect, in cubic BN", "Local modes of Mg_B–Si_B in cubic BN, by charge", "Local modes of Mg_B–Si_B(0) across hosts"], "method": "Every value is calculated by DFT, and not measured, in the plane-wave PAW program VASP 6.6.1, and is in the meta-GGA r²SCAN unless it's under another method's name. The cell has 96 sites, on the lattice of r²SCAN in our DFT code, with one mean-value k-point, a cutoff of 500 eV and the PAW files B_GW, Mg, N_GW_new and Si. Each run began with a rough one in PBEsol. The form and spin that it starts from were the lowest at this charge in HSE06, in a search of many sites, shapes and spins in our DFT code, on an earlier build, in which this charge is stable for some Fermi levels. That leaves out states whose carrier spreads into the host's bands. Such a search misses a lower form in about 4% of cases. r²SCAN relaxed that start, and moved the light atom (Si#1) by ±0.02 Å along three axes. The other force constants began as the perfect supercell's in r²SCAN, with guessed springs for new bonds. Those that a local mode needs were then calculated, by further moves along it, until at least 95% of it lay along calculated moves. That analysis is by our own code. To compare methods, the screened hybrid HSE06 and the GGAs PBEsol and RPBE were each set to relax the defect in that cell, and to move one light atom there along its stiffest axis. All keep that one lattice. Each method's own would change its values. There is no dispersion term, spin–orbit coupling, temperature or zero-point expansion of the lattice.", "lab_check": "For modes of heavier atoms, r²SCAN passed a check against 45 measured lines in semiconductors, with none in an oxide. It found no mode for one. Its harmonic values of the rest were 2.0% off on average and 9% at worst, and its changes between defects in one host were 8% off, with the right sign in 269 of the 270 that were over 3%. HSE06 was about 2% off, and PBEsol and RPBE 3 to 4% too low. Over both H and heavier atoms, 45 isotope shifts were 4.6% off. Most of the measured lines were read in abstracts, reviews and tables, and no mode in a gap of the host's bands was among them.", "known_error": "In 95 defects in oxides, nitrides and other crystals with wide gaps, a cell of about twice this size changed local modes by 0.5% on average and 2.6% at most, but for one that relaxed otherwise. A 2×2×2 k-mesh changed those of about 120 defects by 0.2% on average and 3% at most. Harder PAW files at 950 eV changed 115 defects' modes by 0.5% on average and 7% at most. Moving every atom changed three defects' by at most 0.2%. A mode near a band's edge can count as local in one cell and not in another, and one can be missed if it's weakly localised, above all in a gap, or if it lies mostly on a displaced neighbour. Under 1,000 cm⁻¹ HSE06's values, which come from its forces, are now and then rough. ", "definitions": "A local mode here lies outside the perfect crystal's phonon bands (over 1% above their top, or in a gap and 2.5% clear of them), and has at least 30% of its kinetic energy on the light atoms and their neighbours. The defect's other atoms may have modes of their own, which are given apart, and only where they were calculated and lie over 2% above the bands. The point group is that of the atoms within about 3 Å of the defect, to 0.05 Å. Modes that it makes degenerate are given as one, at their mean, since the cell's shape and its k-points can split them, and can lower the point group too. Wavenumbers are harmonic unless they're called anharmonic, and are for each element's commonest isotope. Whether a mode shows in infrared absorption or Raman scattering isn't calculated. A light atom's force constants and own wavenumbers are with every other atom held, along its three principal axes, and aren't lines of a spectrum. Its quartiles are those of the wavenumbers among which its kinetic energy along that axis is shared once all atoms move. Inside the host's bands these are rough, since they rest mostly on the perfect crystal's force constants, and are no sharp lines. A small v is a vacancy.", "structure_in_r²SCAN": {"shape": "One Mg lies on a 4-fold site of B, with 4 N at 1.79 to 1.84 Å. One Si lies on a 4-fold site of B, with 4 N at 1.64 to 1.69 Å. Those two atoms are 2.65 Å apart.", "point_group": "C1, but within 0.15 Å of Cs", "atoms_Å": {"Si#1": "0.000 0.000 0.000", "N#2": "-0.841 0.859 -1.109", "N#3": "0.965 -0.981 -0.958", "N#4": "0.954 0.993 0.974", "N#5": "-0.977 -0.960 0.985", "Mg#6": "-1.872 1.882 0.025"}, "largest_force_left_eV/Å": 0.006}, "electrons_in_r²SCAN": {"net_spin_μB": 0, "least_gap_within_one_spin_at_the_k_point_eV": 5.22, "energies_of_other_net_spins_above_it_unrelaxed_eV": {"2 μB": 5.26}}, "top_of_the_host's_phonon_bands_in_r²SCAN": "1312 cm⁻¹, from the force constants of a perfect cell of 216 sites. Those lack the long-range field of the longest longitudinal optical waves, which may lie higher, or in a gap. Without that field a gap among the optical bands can also close, and a mode in it then isn't listed.", "local_modes": "In r²SCAN none was found about Si#1, whose motion is shared among the host's own modes, or only weakly localised.", "light_atoms_in_r²SCAN": [{"atom": "Si#1", "neighbours_Å": {"N#2": 1.636, "N#3": 1.677, "N#4": 1.686, "N#5": 1.687}, "principal_axes": [{"axis": "-0.38 0.43 -0.82", "force_constant_eV/Å²": 55.2, "own_wavenumber_cm⁻¹": 732, "quartiles_cm⁻¹": [400, 510, 1010]}, {"axis": "-0.34 0.76 0.56", "force_constant_eV/Å²": 48.1, "own_wavenumber_cm⁻¹": 684, "quartiles_cm⁻¹": [380, 500, 850]}, {"axis": "0.86 0.49 -0.14", "force_constant_eV/Å²": 47.0, "own_wavenumber_cm⁻¹": 676, "quartiles_cm⁻¹": [390, 530, 870]}]}], "own_wavenumber_of_Si#1_along_its_stiffest_axis": {"by_method_cm⁻¹": {"r²SCAN": 732, "HSE06": 732, "PBEsol": 717, "RPBE": 722}, "methods'_range_as_%_of_their_mean": 2.1}, "bonds_by_method_Å": {"mean from Si#1 to N#2, N#3, N#4 and N#5": {"r²SCAN": 1.672, "HSE06": 1.674, "PBEsol": 1.68, "RPBE": 1.678}}, "host_crystal": {"primitive_cell_Å": ["1.8049 -1.8049 0.0000", "-1.8049 0.0000 -1.8049", "1.8049 1.8049 0.0000"], "supercell_matrices": {"96 sites": [[2, -2, 0], [4, 3, 3], [-2, 1, 3]]}}, "run_times": ["r²SCAN relaxation, force constants and local modes, in VASP, in the small cell (96 atoms): 688 s on 16 vCPUs (Intel Xeon).", "HSE06 relaxation and displacements, in VASP, in the small cell (96 atoms): 938 s on 16 vCPUs (Intel Xeon).", "PBEsol relaxation and displacements, in VASP, in the small cell (96 atoms): 154 s on 16 vCPUs (AMD EPYC).", "RPBE relaxation and displacements, in VASP, in the small cell (96 atoms): 183 s on 16 vCPUs (AMD EPYC).", "r²SCAN single point at another spin, in VASP, in the small cell (96 atoms): 232 s on 16 vCPUs (AMD EPYC)."]}